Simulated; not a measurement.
{"series": "Adsorption of compounds of Ru on fluorinated monoclinic HfO₂(001), with 7.6 bridging F per nm², beyond DFT", "what_changes": "the ligands", "about": "These values are gathered from the members' own records, and the series may have further members that aren't given here. A pair of members is compared in the methods that have both. The methods disagree on it if two put it in opposite orders, each by more than any stated margin, and it's otherwise too close to tell if one is within that margin. Signs are counted likewise. A percentage is null where the mean size is within the margin. Agreement between methods doesn't show that they're right.", "quantities": [{"quantity": "adsorption energy, in eV", "methods_and_checks": ["Plane-wave PAW DFT, with one adsorbate in a periodic slab's cell. A learned potential proposed the poses, r²SCAN+rVV10 relaxed the best, and the other functionals took its lowest structure, which they relaxed again on metals and left as it was elsewhere, so another form may be lower in them. Each value is for the lowest structure found in which the adsorbate stays whole, counted from the clean slab and the free adsorbate, and is negative for binding. A member that reacted in every start, or in effect in its lowest structure, is missing. Reactions weren't searched for and no barrier was calculated, so a member with no remark on a lower product may be only metastable too. Members can also differ in their cell, as each one's coverage shows, and unlike surfaces in their slab's thickness and in how fully they're ended. The methods beyond DFT are single points on r²SCAN+rVV10's structures. The RPA takes the whole slab and PBEsol's orbitals, and rSE adds renormalised single excitations. A CCSD(T)-corrected value is RPA+rSE's on the slab, or failing that r²SCAN+rVV10's, plus CCSD(T)'s difference from it on a capped cluster."], "members": [{"member": "RuO4", "note": "0.9 per nm²; O bonded to the surface's Hf at 2.30 Å; counted from a metastable form of the clean slab; in r²SCAN+rVV10 its class is unchecked against measurements; in RPA+rSE its class is unchecked against measurements", "RPA+rSE": -0.88, "RPA": -0.64, "r²SCAN+rVV10": -0.85, "rev-vdW-DF2": -0.61, "RPBE-D3": -0.61, "HSE06-D3": -0.82, "ωB97M-V": -0.79}, {"member": "RuCp2", "note": "0.9 per nm²; C bonded to the surface's Hf at 2.81 Å; counted from a metastable form of the clean slab; in r²SCAN+rVV10 its class is unchecked against measurements; in RPA+rSE its class is unchecked against measurements", "RPA+rSE": -0.72, "RPA": -0.59, "r²SCAN+rVV10": -0.77, "rev-vdW-DF2": -0.57, "RPBE-D3": -0.58, "HSE06-D3": -0.84, "ωB97M-V": -0.81}], "agreement": {"margin": 0.05, "all methods": {"on_each_member's_sign": {"agree": 2, "disagree": 0}, "on_each_pair's_order": {"agree": 0, "disagree": 0, "too_close_to_tell": 1}}, "RPA against RPA+rSE": {"on_each_member's_sign": {"agree": 2, "disagree": 0}, "on_each_pair's_order": {"agree": 0, "disagree": 0, "too_close_to_tell": 1}, "mean_difference": 0.185, "mean_absolute_difference_as_percent_of_the_mean_size": 23.1, "mean_absolute_difference_in_changes_between_members_as_percent_of_their_mean_size": 68.7}, "r²SCAN+rVV10 against RPA+rSE": {"on_each_member's_sign": {"agree": 2, "disagree": 0}, "on_each_pair's_order": {"agree": 1, "disagree": 0}, "mean_difference": -0.01, "mean_absolute_difference_as_percent_of_the_mean_size": 5.0, "mean_absolute_difference_in_changes_between_members_as_percent_of_their_mean_size": 50.0}, "rev-vdW-DF2 against RPA+rSE": {"on_each_member's_sign": {"agree": 2, "disagree": 0}, "on_each_pair's_order": {"agree": 0, "disagree": 0, "too_close_to_tell": 1}, "mean_difference": 0.21, "mean_absolute_difference_as_percent_of_the_mean_size": 26.3, "mean_absolute_difference_in_changes_between_members_as_percent_of_their_mean_size": 75.0}, "RPBE-D3 against RPA+rSE": {"on_each_member's_sign": {"agree": 2, "disagree": 0}, "on_each_pair's_order": {"agree": 0, "disagree": 0, "too_close_to_tell": 1}, "mean_difference": 0.205, "mean_absolute_difference_as_percent_of_the_mean_size": 25.6, "mean_absolute_difference_in_changes_between_members_as_percent_of_their_mean_size": 81.2}, "HSE06-D3 against RPA+rSE": {"on_each_member's_sign": {"agree": 2, "disagree": 0}, "on_each_pair's_order": {"agree": 0, "disagree": 0, "too_close_to_tell": 1}, "mean_difference": -0.03, "mean_absolute_difference_as_percent_of_the_mean_size": 11.3, "mean_absolute_difference_in_changes_between_members_as_percent_of_their_mean_size": 112.5}, "ωB97M-V against RPA+rSE": {"on_each_member's_sign": {"agree": 2, "disagree": 0}, "on_each_pair's_order": {"agree": 0, "disagree": 0, "too_close_to_tell": 1}, "mean_difference": 0.0, "mean_absolute_difference_as_percent_of_the_mean_size": 11.3, "mean_absolute_difference_in_changes_between_members_as_percent_of_their_mean_size": 112.5}}}]}